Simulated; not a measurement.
{"series": "Reactions with HCOOH in the gas: protolysis, by its H–HCOO, at a precursor's N(CH3)2", "what_changes": "the precursor, which may be a fragment of one or the product of its earlier exchanges, and may never have been made", "about": "These values are gathered from the members' own records, and the series may have further members that aren't given here. A pair of members is compared in the methods that have both. The methods disagree on it if two put it in opposite orders, each by more than any stated margin, and it's otherwise too close to tell if one is within that margin. Signs are counted likewise. A percentage is null where the mean size is within the margin. Agreement between methods doesn't show that they're right.", "quantities": [{"quantity": "the reaction's enthalpy at 298 K, in kJ/mol", "methods_and_checks": ["Single points in def2-TZVPD in PySCF, on ωB97X-D3(BJ) structures (or in a few cases ωB97X-V's) that the learned potential OrbMol-v2 proposed, with harmonic thermal terms. Each is one reaction of free molecules in the gas, which was listed by rule, and the pair may react faster in another way. Against measurements on small molecules, ωB97M-V missed three of our five marks. Its reaction enthalpies are off by 7 kJ/mol on average (8%) in 27 cases with no transition metal, which passed, and by 20 (24%) in 14 with one, which missed. Its 16 rates of abstraction are off threefold on average, which passed. Its 12 other rates are off twentyfold, and their changes between like cases by 106%, which missed. The worst are its only two of transition metals: Ti(NMe2)4 with NH3 is ten million times too slow, for no known reason, and Fe(CO)4 with H2, which changes spin, 20,000 times too fast. Its 20 activation energies are off by 7 kJ/mol (42%), which missed. In that order CCSD(T), which lacks that Ti case, is off by 6%, 16%, elevenfold, eightfold and 21%. Four more cases have no calculated rate. Nearly all the rates are of silanes and germanes, and none is of Mo, W, Ru, Rh or Ir, nor of an exchange between centres, a silylation, an addition to an oxo or a transfer of O."], "members": [{"member": "Al(N(CH3)2)3 + HCOOH → Al(N(CH3)2)2(HCOO) + HN(CH3)2", "ωB97M-V": -108.1, "PW6B95-D3(BJ)": -108.6, "PBE0-D3(BJ)": -104.9, "r²SCAN-D4": -109.6}, {"member": "Hf(N(CH3)2)3Cp + HCOOH → Hf(N(CH3)2)2(HCOO)Cp + HN(CH3)2 (Cp is cyclopentadienyl, C5H5)", "ωB97M-V": -106.8, "PW6B95-D3(BJ)": -105.2, "PBE0-D3(BJ)": -97.8, "r²SCAN-D4": -107.2}, {"member": "Hf(N(CH3)2)4 + HCOOH → Hf(N(CH3)2)3(HCOO) + HN(CH3)2", "ωB97M-V": -110.8, "PW6B95-D3(BJ)": -109.9, "PBE0-D3(BJ)": -100.1, "r²SCAN-D4": -109.2}, {"member": "Mo((CH3)3CN)2(N(CH3)2)2 + HCOOH → Mo((CH3)3CN)2(N(CH3)2)(HCOO) + HN(CH3)2", "note": "Its own record has doubts.", "ωB97M-V": -45.2, "PW6B95-D3(BJ)": -45.7, "PBE0-D3(BJ)": -37.8, "r²SCAN-D4": -44.6}, {"member": "Mo(N(CH3)2)4 + HCOOH → Mo(N(CH3)2)3(HCOO) + HN(CH3)2", "ωB97M-V": -54.9, "PW6B95-D3(BJ)": -54.8, "PBE0-D3(BJ)": -42.8, "r²SCAN-D4": -53.7}, {"member": "Nb((CH3)3CN)(N(CH3)2)3 + HCOOH → Nb((CH3)3CN)(N(CH3)2)2(HCOO) + HN(CH3)2", "ωB97M-V": -88.2, "PW6B95-D3(BJ)": -86.5, "PBE0-D3(BJ)": -79.7, "r²SCAN-D4": -87.9}, {"member": "Nb(N(CH3)2)5 + HCOOH → Nb(N(CH3)2)4(HCOO) + HN(CH3)2", "ωB97M-V": -98.6, "PW6B95-D3(BJ)": -94.4, "PBE0-D3(BJ)": -89.5, "r²SCAN-D4": -102.2}, {"member": "Sb(N(CH3)2)3 + HCOOH → Sb(N(CH3)2)2(HCOO) + HN(CH3)2", "ωB97M-V": -52.3, "PW6B95-D3(BJ)": -52.9, "PBE0-D3(BJ)": -47.3, "r²SCAN-D4": -54.5}, {"member": "Sc(N(CH3)2)3 + HCOOH → Sc(N(CH3)2)2(HCOO) + HN(CH3)2", "ωB97M-V": -163.0, "PW6B95-D3(BJ)": -161.8, "PBE0-D3(BJ)": -156.7, "r²SCAN-D4": -163.0}, {"member": "Si(CH3)3(N(CH3)2) + HCOOH → Si(CH3)3(OCHO) + HN(CH3)2", "note": "Its own record has doubts.", "ωB97M-V": -50.7, "PW6B95-D3(BJ)": -52.4, "PBE0-D3(BJ)": -47.4, "r²SCAN-D4": -52.4}, {"member": "SiH(N(CH3)2)3 + HCOOH → SiH(N(CH3)2)2(OCHO) + HN(CH3)2", "note": "Its own record has doubts.", "ωB97M-V": -40.7, "PW6B95-D3(BJ)": -44.0, "PBE0-D3(BJ)": -36.9, "r²SCAN-D4": -42.4}, {"member": "SiH3N(CH3)2 + HCOOH → SiH3OCHO + HN(CH3)2", "note": "Its own record has doubts.", "ωB97M-V": -32.9, "PW6B95-D3(BJ)": -33.2, "PBE0-D3(BJ)": -28.5, "r²SCAN-D4": -33.2}, {"member": "Sn(N(CH3)2)4 + HCOOH → Sn(N(CH3)2)3(HCOO) + HN(CH3)2", "ωB97M-V": -63.6, "PW6B95-D3(BJ)": -64.9, "PBE0-D3(BJ)": -60.1, "r²SCAN-D4": -69.4}, {"member": "Ta((CH3)3CN)(N(CH3)2)3 + HCOOH → Ta((CH3)3CN)(N(CH3)2)2(HCOO) + HN(CH3)2", "ωB97M-V": -83.8, "PW6B95-D3(BJ)": -82.5, "PBE0-D3(BJ)": -76.0, "r²SCAN-D4": -84.5}, {"member": "Ta(N(CH3)2)5 + HCOOH → Ta(N(CH3)2)4(HCOO) + HN(CH3)2", "ωB97M-V": -100.4, "PW6B95-D3(BJ)": -96.5, "PBE0-D3(BJ)": -92.0, "r²SCAN-D4": -103.9}, {"member": "Ti(N(CH3)2)2Cl2 + HCOOH → Ti(N(CH3)2)(HCOO)Cl2 + HN(CH3)2", "ωB97M-V": -38.9, "PW6B95-D3(BJ)": -38.2, "PBE0-D3(BJ)": -32.7, "r²SCAN-D4": -41.3}, {"member": "Ti(N(CH3)2)3Cp + HCOOH → Ti(N(CH3)2)2(HCOO)Cp + HN(CH3)2 (Cp is cyclopentadienyl, C5H5)", "note": "Its own record has doubts.", "ωB97M-V": -78.1, "PW6B95-D3(BJ)": -78.8, "PBE0-D3(BJ)": -70.3, "r²SCAN-D4": -81.5}, {"member": "Ti(N(CH3)2)4 + HCOOH → Ti(N(CH3)2)3(HCOO) + HN(CH3)2", "ωB97M-V": -82.5, "PW6B95-D3(BJ)": -82.8, "PBE0-D3(BJ)": -75.3, "r²SCAN-D4": -85.9}, {"member": "V(N(CH3)2)4 + HCOOH → V(N(CH3)2)3(HCOO) + HN(CH3)2", "note": "Its own record has doubts.", "ωB97M-V": -66.3, "PW6B95-D3(BJ)": -66.4, "PBE0-D3(BJ)": -57.1, "r²SCAN-D4": -66.2}, {"member": "W((CH3)3CN)2(N(CH3)2)2 + HCOOH → W((CH3)3CN)2(N(CH3)2)(HCOO) + HN(CH3)2", "note": "Its own record has doubts.", "ωB97M-V": -37.6, "PW6B95-D3(BJ)": -39.3, "PBE0-D3(BJ)": -31.3, "r²SCAN-D4": -39.6}, {"member": "Zr(N(CH3)2)4 + HCOOH → Zr(N(CH3)2)3(HCOO) + HN(CH3)2", "ωB97M-V": -111.3, "PW6B95-D3(BJ)": -109.2, "PBE0-D3(BJ)": -101.8, "r²SCAN-D4": -109.7}], "agreement": {"margin": 4.0, "all methods": {"on_each_member's_sign": {"agree": 21, "disagree": 0}, "on_each_pair's_order": {"agree": 187, "disagree": 1, "too_close_to_tell": 22}}, "PW6B95-D3(BJ) against ωB97M-V": {"on_each_member's_sign": {"agree": 21, "disagree": 0}, "on_each_pair's_order": {"agree": 190, "disagree": 0, "too_close_to_tell": 20}, "mean_difference": 0.319, "mean_absolute_difference_as_percent_of_the_mean_size": 1.8, "mean_absolute_difference_in_changes_between_members_as_percent_of_their_mean_size": 5.4}, "PBE0-D3(BJ) against ωB97M-V": {"on_each_member's_sign": {"agree": 21, "disagree": 0}, "on_each_pair's_order": {"agree": 192, "disagree": 1, "too_close_to_tell": 17}, "mean_difference": 7.08, "mean_absolute_difference_as_percent_of_the_mean_size": 9.2, "mean_absolute_difference_in_changes_between_members_as_percent_of_their_mean_size": 7.8}, "r²SCAN-D4 against ωB97M-V": {"on_each_member's_sign": {"agree": 21, "disagree": 0}, "on_each_pair's_order": {"agree": 189, "disagree": 0, "too_close_to_tell": 21}, "mean_difference": -1.3, "mean_absolute_difference_as_percent_of_the_mean_size": 2.4, "mean_absolute_difference_in_changes_between_members_as_percent_of_their_mean_size": 6.0}}}, {"quantity": "the enthalpy of the fastest path's highest saddle over the free reactants at 298 K, in kJ/mol", "methods_and_checks": ["Single points in def2-TZVPD in PySCF, on ωB97X-D3(BJ) structures (or in a few cases ωB97X-V's) that the learned potential OrbMol-v2 proposed, with harmonic thermal terms. Each is one reaction of free molecules in the gas, which was listed by rule, and the pair may react faster in another way. Against measurements on small molecules, ωB97M-V missed three of our five marks. Its reaction enthalpies are off by 7 kJ/mol on average (8%) in 27 cases with no transition metal, which passed, and by 20 (24%) in 14 with one, which missed. Its 16 rates of abstraction are off threefold on average, which passed. Its 12 other rates are off twentyfold, and their changes between like cases by 106%, which missed. The worst are its only two of transition metals: Ti(NMe2)4 with NH3 is ten million times too slow, for no known reason, and Fe(CO)4 with H2, which changes spin, 20,000 times too fast. Its 20 activation energies are off by 7 kJ/mol (42%), which missed. In that order CCSD(T), which lacks that Ti case, is off by 6%, 16%, elevenfold, eightfold and 21%. Four more cases have no calculated rate. Nearly all the rates are of silanes and germanes, and none is of Mo, W, Ru, Rh or Ir, nor of an exchange between centres, a silylation, an addition to an oxo or a transfer of O."], "members": [{"member": "Si(CH3)3(N(CH3)2) + HCOOH → Si(CH3)3(OCHO) + HN(CH3)2", "note": "Its own record has doubts.", "ωB97M-V": 5.8, "PW6B95-D3(BJ)": 7.4, "PBE0-D3(BJ)": 7.7, "r²SCAN-D4": 2.3}, {"member": "SiH(N(CH3)2)3 + HCOOH → SiH(N(CH3)2)2(OCHO) + HN(CH3)2", "note": "Its own record has doubts.", "ωB97M-V": -26.9, "PW6B95-D3(BJ)": -25.7, "PBE0-D3(BJ)": -29.3, "r²SCAN-D4": -36.8}, {"member": "SiH3N(CH3)2 + HCOOH → SiH3OCHO + HN(CH3)2", "note": "Its own record has doubts.", "ωB97M-V": -29.5, "PW6B95-D3(BJ)": -23.7, "PBE0-D3(BJ)": -35.5, "r²SCAN-D4": -41.3}, {"member": "Ti(N(CH3)2)3Cp + HCOOH → Ti(N(CH3)2)2(HCOO)Cp + HN(CH3)2 (Cp is cyclopentadienyl, C5H5)", "note": "Its own record has doubts.", "ωB97M-V": -53.3, "PW6B95-D3(BJ)": -49.7, "PBE0-D3(BJ)": -54.7, "r²SCAN-D4": -56.4}, {"member": "V(N(CH3)2)4 + HCOOH → V(N(CH3)2)3(HCOO) + HN(CH3)2", "note": "Its own record has doubts.", "ωB97M-V": -33.6, "PW6B95-D3(BJ)": -32.0, "PBE0-D3(BJ)": -34.7, "r²SCAN-D4": -42.6}, {"member": "W((CH3)3CN)2(N(CH3)2)2 + HCOOH → W((CH3)3CN)2(N(CH3)2)(HCOO) + HN(CH3)2", "note": "Its own record has doubts.", "ωB97M-V": -37.7, "PW6B95-D3(BJ)": -33.6, "PBE0-D3(BJ)": -38.3, "r²SCAN-D4": -44.9}], "agreement": {"margin": 4.0, "all methods": {"on_each_member's_sign": {"agree": 5, "disagree": 0, "too_close_to_tell": 1}, "on_each_pair's_order": {"agree": 11, "disagree": 0, "too_close_to_tell": 4}}, "PW6B95-D3(BJ) against ωB97M-V": {"on_each_member's_sign": {"agree": 6, "disagree": 0}, "on_each_pair's_order": {"agree": 13, "disagree": 0, "too_close_to_tell": 2}, "mean_difference": 2.98, "mean_absolute_difference_as_percent_of_the_mean_size": 9.6, "mean_absolute_difference_in_changes_between_members_as_percent_of_their_mean_size": 9.8}, "PBE0-D3(BJ) against ωB97M-V": {"on_each_member's_sign": {"agree": 6, "disagree": 0}, "on_each_pair's_order": {"agree": 11, "disagree": 0, "too_close_to_tell": 4}, "mean_difference": -1.6, "mean_absolute_difference_as_percent_of_the_mean_size": 7.2, "mean_absolute_difference_in_changes_between_members_as_percent_of_their_mean_size": 13.6}, "r²SCAN-D4 against ωB97M-V": {"on_each_member's_sign": {"agree": 5, "disagree": 0, "too_close_to_tell": 1}, "on_each_pair's_order": {"agree": 11, "disagree": 0, "too_close_to_tell": 4}, "mean_difference": -7.42, "mean_absolute_difference_as_percent_of_the_mean_size": 23.8, "mean_absolute_difference_in_changes_between_members_as_percent_of_their_mean_size": 19.4}}}]}